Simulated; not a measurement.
{"formula": "Ba3Pd7Al2", "space_group": "R-3m", "property": "Bader charges", "method": {"name": "r²SCAN, with Bader's analysis of the density", "program": "our DFT code", "known_error": "In our tests on over 100 crystals, our DFT code's and VASP's mean charges of an element differed by 0.01 e in the median, and by about 0.3 e at most, in perchlorates, where our DFT code's match a calculation with all the electrons."}, "notes": ["Sites are numbered by element in the order of the structure's list, and are given only where an element's atoms differ by 0.05 e or more.", "A Bader charge is not an oxidation state: in a salt it's usually smaller, and in an alloy it also counts how the atoms share the space.", "Our own script averages the atoms' charges, and gives any maximum of the density on a bond between two like atoms of a non-metal or metalloid to those atoms.", "Electrons between the atoms, as in an electride, count as an atom's unless the density has a maximum there."], "values": {"mean_charges_e": {"Ba": 1.18, "Pd": -1.0, "Al": 1.71}, "charges_of_unlike_sites_e": {"Pd1": -0.69, "Pd2": -1.05}, "mean_basin_volumes_Å3": {"Ba": 24.2, "Pd": 22.9, "Al": 7.6}}, "structure": {"cell": {"a": 5.785, "c": 25.666}, "sites": [["Ba", "3a", 0, 0, 0], ["Ba", "6c", 0, 0, 0.1406], ["Pd", "3b", 0, 0, 0.5], ["Pd", "18h", 0.1635, 0.8365, 0.4072], ["Al", "6c", 0, 0, 0.3312]], "relaxed_in": "r²SCAN", "starting_structure": "a guess, made by putting other elements into a structure that a learned potential had relaxed, and scaling its cell"}, "ground_state": {"method": "r²SCAN", "program": "our DFT code", "energy_above_hull_meV_per_atom": 10, "magnetic_order": "none"}, "run_times": {"this_property": ["Our DFT code, r²SCAN single point with Bader charges (12 atoms, 392 k-points): 27 s on 4 vCPUs (AMD EPYC)."]}}